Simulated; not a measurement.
{"formula": "BaLa2Ge2S8", "space_group": "Cc", "property": "infrared spectrum", "method": {"name": "r²SCAN+rVV10, from the harmonic vibrations at Γ and the Born charges, with the response to a field in r²SCAN", "program": "dft", "known_error": "In our tests of r²SCAN on 200 measured infrared and Raman lines of 41 crystals, half of the frequencies were within 1.6% and nine in ten within 7%, soft ones worst, but no intensity was compared with a measurement."}, "notes": ["By symmetry, the optical modes are 37A′ + 38A″, seen in both Raman and infrared spectra.", "Only a few kinds of bond are examined in naming a mode's motion, so it may also stretch others.", "The lines are at their harmonic, transverse frequencies. Stability away from Γ wasn't calculated. Intensities are areas, averaged over directions and for a mole of the formula as it's written. A relative one has the largest as 100. Brackets give the direction of the field that is absorbed. Only the main shares of the kinetic energy are given.", "The remaining notes are on the crystal's structure and ground state.", "The gap in r²SCAN+rVV10 is typically 20 to 30% too narrow, by our tests."], "caution": "Some of these results are doubtful; see the notes after them.", "structure": {"cell": {"a": 15.631, "b": 9.332, "c": 10.44, "beta": 118.52}, "sites": [["Ba", "4a", 0, 0.0735, 0], ["La", "4a", 0.1746, 0.4432, 0.4849], ["La", "4a", 0.3308, 0.0963, 0.9884], ["Ge", "4a", 0.0888, 0.2669, 0.7224], ["Ge", "4a", 0.2599, 0.2366, 0.2578], ["S", "4a", 0.0034, 0.4057, 0.7897], ["S", "4a", 0.0091, 0.2712, 0.4793], ["S", "4a", 0.1091, 0.0548, 0.8222], ["S", "4a", 0.1165, 0.3358, 0.1798], ["S", "4a", 0.2393, 0.3506, 0.796], ["S", "4a", 0.2626, 0.0134, 0.19], ["S", "4a", 0.33, 0.2366, 0.5006], ["S", "4a", 0.3367, 0.3661, 0.1636]], "relaxed_in": "r²SCAN+rVV10", "starting_structure": "a guess, made by putting other elements into another crystal's structure, and relaxing or resizing it with learned potentials"}, "values": {"infrared_active_lines": 75, "strongest_line_cm-1": 232, "its_intensity_km_per_mol": 405, "total_intensity_km_per_mol": 4173, "highest_polar_longitudinal_frequency_cm-1": 425, "lines": [{"frequency_cm-1": 46, "symmetry": "A′ (⊥ b)", "relative_intensity": 2, "raman_active": true, "kinetic_energy": "Ba 54%, S 27%"}, {"frequency_cm-1": 48, "symmetry": "A″ (∥ b)", "relative_intensity": 2, "raman_active": true, "kinetic_energy": "Ba 45%, S 29%, Ge 16%"}, {"frequency_cm-1": 59, "symmetry": "A′ (⊥ b)", "relative_intensity": 2, "raman_active": true, "kinetic_energy": "Ba 46%, S 24%, La 15%"}, {"frequency_cm-1": 61, "symmetry": "A″ (∥ b)", "relative_intensity": 0, "raman_active": true, "kinetic_energy": "Ba 51%, S 24%"}, {"frequency_cm-1": 65, "symmetry": "A″ (∥ b)", "relative_intensity": 0, "raman_active": true, "kinetic_energy": "Ba 40%, La 23%, S 20%"}, {"frequency_cm-1": 70, "symmetry": "A′ (⊥ b)", "relative_intensity": 0, "raman_active": true, "kinetic_energy": "Ba 44%, La 21%, S 19%"}, {"frequency_cm-1": 72, "symmetry": "A′ (⊥ b)", "relative_intensity": 0, "raman_active": true, "kinetic_energy": "La 80%"}, {"frequency_cm-1": 76, "symmetry": "A″ (∥ b)", "relative_intensity": 2, "raman_active": true, "kinetic_energy": "La 56%, S 17%"}, {"frequency_cm-1": 77, "symmetry": "A′ (⊥ b)", "relative_intensity": 2, "raman_active": true, "kinetic_energy": "La 56%, Ge 19%, S 16%"}, {"frequency_cm-1": 78, "symmetry": "A″ (∥ b)", "relative_intensity": 6, "raman_active": true, "kinetic_energy": "S 45%, Ge 29%", "motion": "shifts GeS₄ groups"}, {"frequency_cm-1": 82, "symmetry": "A″ (∥ b)", "relative_intensity": 0, "raman_active": true, "kinetic_energy": "La 60%, S 18%, Ba 16%"}, {"frequency_cm-1": 82, "symmetry": "A′ (⊥ b)", "relative_intensity": 0, "raman_active": true, "kinetic_energy": "La 45%, S 26%, Ba 15%"}, {"frequency_cm-1": 90, "symmetry": "A′ (⊥ b)", "relative_intensity": 0, "raman_active": true, "kinetic_energy": "La 65%, S 21%"}, {"frequency_cm-1": 92, "symmetry": "A″ (∥ b)", "relative_intensity": 2, "raman_active": true, "kinetic_energy": "S 40%, Ge 29%, La 24%"}, {"frequency_cm-1": 98, "symmetry": "A″ (∥ b)", "relative_intensity": 8, "raman_active": true, "kinetic_energy": "La 57%, S 23%"}, {"frequency_cm-1": 101, "symmetry": "A′ (⊥ b)", "relative_intensity": 8, "raman_active": true, "kinetic_energy": "Ge 39%, S 38%, Ba 16%", "motion": "shifts GeS₄ groups"}, {"frequency_cm-1": 103, "symmetry": "A″ (∥ b)", "relative_intensity": 0, "raman_active": true, "kinetic_energy": "La 45%, S 25%, Ba 17%"}, {"frequency_cm-1": 104, "symmetry": "A′ (⊥ b)", "relative_intensity": 34, "raman_active": true, "kinetic_energy": "S 36%, La 31%, Ge 24%"}, {"frequency_cm-1": 106, "symmetry": "A″ (∥ b)", "relative_intensity": 11, "raman_active": true, "kinetic_energy": "S 30%, La 29%, Ge 27%"}, {"frequency_cm-1": 109, "symmetry": "A′ (⊥ b)", "relative_intensity": 2, "raman_active": true, "kinetic_energy": "S 40%, La 31%, Ge 25%"}, {"frequency_cm-1": 110, "symmetry": "A″ (∥ b)", "relative_intensity": 1, "raman_active": true, "kinetic_energy": "Ge 48%, S 43%", "motion": "shifts GeS₄ groups"}, {"frequency_cm-1": 115, "symmetry": "A′ (⊥ b)", "relative_intensity": 5, "raman_active": true, "kinetic_energy": "S 36%, La 31%, Ge 24%"}, {"frequency_cm-1": 116, "symmetry": "A″ (∥ b)", "relative_intensity": 10, "raman_active": true, "kinetic_energy": "La 35%, Ba 26%, S 21%"}, {"frequency_cm-1": 120, "symmetry": "A′ (⊥ b)", "relative_intensity": 56, "raman_active": true, "kinetic_energy": "La 30%, Ge 29%, S 25%"}, {"frequency_cm-1": 125, "symmetry": "A′ (⊥ b)", "relative_intensity": 33, "raman_active": true, "kinetic_energy": "La 40%, S 34%, Ge 26%"}, {"frequency_cm-1": 126, "symmetry": "A″ (∥ b)", "relative_intensity": 12, "raman_active": true, "kinetic_energy": "La 43%, S 32%, Ge 25%"}, {"frequency_cm-1": 133, "symmetry": "A″ (∥ b)", "relative_intensity": 6, "raman_active": true, "kinetic_energy": "La 51%, S 37%"}, {"frequency_cm-1": 139, "symmetry": "A′ (⊥ b)", "relative_intensity": 10, "raman_active": true, "kinetic_energy": "S 70%", "motion": "stretches La–S"}, {"frequency_cm-1": 139, "symmetry": "A″ (∥ b)", "relative_intensity": 14, "raman_active": true, "kinetic_energy": "S 60%, La 22%"}, {"frequency_cm-1": 149, "symmetry": "A″ (∥ b)", "relative_intensity": 0, "raman_active": true, "kinetic_energy": "S 72%, La 15%", "motion": "turns GeS₄ groups"}, {"frequency_cm-1": 153, "symmetry": "A′ (⊥ b)", "relative_intensity": 0, "raman_active": true, "kinetic_energy": "S 84%", "motion": "turns GeS₄ groups"}, {"frequency_cm-1": 155, "symmetry": "A′ (⊥ b)", "relative_intensity": 6, "raman_active": true, "kinetic_energy": "S 74%", "motion": "stretches La–S"}, {"frequency_cm-1": 162, "symmetry": "A″ (∥ b)", "relative_intensity": 0, "raman_active": true, "kinetic_energy": "S 83%", "motion": "turns GeS₄ groups"}, {"frequency_cm-1": 162, "symmetry": "A′ (⊥ b)", "relative_intensity": 0, "raman_active": true, "kinetic_energy": "S 86%", "motion": "turns GeS₄ groups"}, {"frequency_cm-1": 166, "symmetry": "A″ (∥ b)", "relative_intensity": 0, "raman_active": true, "kinetic_energy": "S 87%", "motion": "turns GeS₄ groups"}, {"frequency_cm-1": 175, "symmetry": "A″ (∥ b)", "relative_intensity": 0, "raman_active": true, "kinetic_energy": "S 87%", "motion": "turns GeS₄ groups"}, {"frequency_cm-1": 176, "symmetry": "A′ (⊥ b)", "relative_intensity": 12, "raman_active": true, "kinetic_energy": "S 90%", "motion": "turns GeS₄ groups"}, {"frequency_cm-1": 179, "symmetry": "A″ (∥ b)", "relative_intensity": 0, "raman_active": true, "kinetic_energy": "S 68%, La 20%", "motion": "stretches La–S"}, {"frequency_cm-1": 180, "symmetry": "A′ (⊥ b)", "relative_intensity": 3, "raman_active": true, "kinetic_energy": "S 86%", "motion": "stretches La–S"}, {"frequency_cm-1": 197, "symmetry": "A″ (∥ b)", "relative_intensity": 7, "raman_active": true, "kinetic_energy": "S 90%", "motion": "bends GeS₄ groups"}, {"frequency_cm-1": 198, "symmetry": "A′ (⊥ b)", "relative_intensity": 12, "raman_active": true, "kinetic_energy": "S 89%", "motion": "bends GeS₄ groups"}, {"frequency_cm-1": 200, "symmetry": "A′ (⊥ b)", "relative_intensity": 15, "raman_active": true, "kinetic_energy": "S 90%", "motion": "bends GeS₄ groups"}, {"frequency_cm-1": 204, "symmetry": "A″ (∥ b)", "relative_intensity": 9, "raman_active": true, "kinetic_energy": "S 87%", "motion": "bends GeS₄ groups"}, {"frequency_cm-1": 207, "symmetry": "A′ (⊥ b)", "relative_intensity": 6, "raman_active": true, "kinetic_energy": "S 91%", "motion": "bends GeS₄ groups"}, {"frequency_cm-1": 208, "symmetry": "A″ (∥ b)", "relative_intensity": 0, "raman_active": true, "kinetic_energy": "S 89%", "motion": "bends GeS₄ groups"}, {"frequency_cm-1": 218, "symmetry": "A′ (⊥ b)", "relative_intensity": 12, "raman_active": true, "kinetic_energy": "S 87%", "motion": "bends GeS₄ groups"}, {"frequency_cm-1": 223, "symmetry": "A″ (∥ b)", "relative_intensity": 9, "raman_active": true, "kinetic_energy": "S 89%", "motion": "bends GeS₄ groups"}, {"frequency_cm-1": 228, "symmetry": "A′ (⊥ b)", "relative_intensity": 86, "raman_active": true, "kinetic_energy": "S 90%", "motion": "bends GeS₄ groups"}, {"frequency_cm-1": 232, "symmetry": "A″ (∥ b)", "relative_intensity": 100, "raman_active": true, "kinetic_energy": "S 85%", "motion": "bends GeS₄ groups"}, {"frequency_cm-1": 236, "symmetry": "A″ (∥ b)", "relative_intensity": 15, "raman_active": true, "kinetic_energy": "S 94%", "motion": "bends GeS₄ groups"}, {"frequency_cm-1": 239, "symmetry": "A′ (⊥ b)", "relative_intensity": 63, "raman_active": true, "kinetic_energy": "S 88%", "motion": "bends GeS₄ groups"}, {"frequency_cm-1": 243, "symmetry": "A′ (⊥ b)", "relative_intensity": 61, "raman_active": true, "kinetic_energy": "S 88%", "motion": "bends GeS₄ groups"}, {"frequency_cm-1": 255, "symmetry": "A″ (∥ b)", "relative_intensity": 4, "raman_active": true, "kinetic_energy": "S 95%", "motion": "bends GeS₄ groups"}, {"frequency_cm-1": 266, "symmetry": "A″ (∥ b)", "relative_intensity": 1, "raman_active": true, "kinetic_energy": "S 97%", "motion": "bends GeS₄ groups"}, {"frequency_cm-1": 267, "symmetry": "A′ (⊥ b)", "relative_intensity": 14, "raman_active": true, "kinetic_energy": "S 96%", "motion": "bends GeS₄ groups"}, {"frequency_cm-1": 276, "symmetry": "A″ (∥ b)", "relative_intensity": 1, "raman_active": true, "kinetic_energy": "S 94%", "motion": "bends GeS₄ groups"}, {"frequency_cm-1": 289, "symmetry": "A′ (⊥ b)", "relative_intensity": 30, "raman_active": true, "kinetic_energy": "S 93%", "motion": "bends GeS₄ groups"}, {"frequency_cm-1": 292, "symmetry": "A′ (⊥ b)", "relative_intensity": 15, "raman_active": true, "kinetic_energy": "S 98%", "motion": "bends GeS₄ groups"}, {"frequency_cm-1": 308, "symmetry": "A″ (∥ b)", "relative_intensity": 3, "raman_active": true, "kinetic_energy": "S 98%", "motion": "bends GeS₄ groups"}, {"frequency_cm-1": 350, "symmetry": "A″ (∥ b)", "relative_intensity": 0, "raman_active": true, "kinetic_energy": "S 92%", "motion": "stretches Ge–S"}, {"frequency_cm-1": 352, "symmetry": "A′ (⊥ b)", "relative_intensity": 0, "raman_active": true, "kinetic_energy": "S 88%", "motion": "stretches Ge–S"}, {"frequency_cm-1": 356, "symmetry": "A″ (∥ b)", "relative_intensity": 2, "raman_active": true, "kinetic_energy": "S 95%", "motion": "stretches Ge–S"}, {"frequency_cm-1": 358, "symmetry": "A′ (⊥ b)", "relative_intensity": 11, "raman_active": true, "kinetic_energy": "S 96%", "motion": "stretches Ge–S"}, {"frequency_cm-1": 365, "symmetry": "A′ (⊥ b)", "relative_intensity": 45, "raman_active": true, "kinetic_energy": "S 68%, Ge 31%", "motion": "stretches Ge–S antisymmetrically"}, {"frequency_cm-1": 370, "symmetry": "A″ (∥ b)", "relative_intensity": 3, "raman_active": true, "kinetic_energy": "S 72%, Ge 27%", "motion": "stretches Ge–S antisymmetrically"}, {"frequency_cm-1": 373, "symmetry": "A′ (⊥ b)", "relative_intensity": 36, "raman_active": true, "kinetic_energy": "S 64%, Ge 35%", "motion": "stretches Ge–S antisymmetrically"}, {"frequency_cm-1": 379, "symmetry": "A″ (∥ b)", "relative_intensity": 27, "raman_active": true, "kinetic_energy": "S 66%, Ge 34%", "motion": "stretches Ge–S antisymmetrically"}, {"frequency_cm-1": 379, "symmetry": "A′ (⊥ b)", "relative_intensity": 32, "raman_active": true, "kinetic_energy": "S 71%, Ge 28%", "motion": "stretches Ge–S antisymmetrically"}, {"frequency_cm-1": 389, "symmetry": "A′ (⊥ b)", "relative_intensity": 50, "raman_active": true, "kinetic_energy": "S 70%, Ge 30%", "motion": "stretches Ge–S antisymmetrically"}, {"frequency_cm-1": 389, "symmetry": "A″ (∥ b)", "relative_intensity": 1, "raman_active": true, "kinetic_energy": "S 66%, Ge 33%", "motion": "stretches Ge–S antisymmetrically"}, {"frequency_cm-1": 395, "symmetry": "A″ (∥ b)", "relative_intensity": 0, "raman_active": true, "kinetic_energy": "S 68%, Ge 32%", "motion": "stretches Ge–S antisymmetrically"}, {"frequency_cm-1": 407, "symmetry": "A′ (⊥ b)", "relative_intensity": 9, "raman_active": true, "kinetic_energy": "S 66%, Ge 34%", "motion": "stretches Ge–S antisymmetrically"}, {"frequency_cm-1": 408, "symmetry": "A″ (∥ b)", "relative_intensity": 5, "raman_active": true, "kinetic_energy": "S 66%, Ge 34%", "motion": "stretches Ge–S antisymmetrically"}, {"frequency_cm-1": 412, "symmetry": "A″ (∥ b)", "relative_intensity": 61, "raman_active": true, "kinetic_energy": "S 65%, Ge 34%", "motion": "stretches Ge–S antisymmetrically"}, {"frequency_cm-1": 414, "symmetry": "A′ (⊥ b)", "relative_intensity": 31, "raman_active": true, "kinetic_energy": "S 64%, Ge 35%", "motion": "stretches Ge–S antisymmetrically"}]}, "ground_state": {"method": "r²SCAN+rVV10", "program": "dft", "energy_above_hull_meV_per_atom": 0, "magnetic_order": "none"}, "notes_on_the_results": {"notes": ["The second strongest line, at 228 cm⁻¹, is 86% as strong as the strongest, so a small error could make them change places.", "The Born charges, as means over directions and each element's atoms, are 2.74 for Ba, 3.99 for La, 2.39 for Ge and −1.94 for S. A line's dipole needn't follow from the mean Born charges, since their principal values run from 2.11 to 3.16 for Ba, from 3.08 to 4.88 for La, from 1.75 to 2.82 for Ge and from −2.66 to −1.27 for S."]}, "run_times": {"this_property": ["r²SCAN+rVV10 finite-difference Γ-point phonons with their ground state (26 atoms, 24 k-points): 19 min on 16 vCPUs (Intel Xeon).", "r²SCAN DFPT permittivity and Born charges with their ground state (26 atoms, 24 k-points, further k-points of its own for the field's response): 90 s on 16 vCPUs (Intel Xeon).", "Together these used 5.5 vCPU-hours."]}}